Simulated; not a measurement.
{"material": "P6₃/mmc AgAlO₂(10-10) on R3m MoS₂(0001)", "family": "junctions of semiconductors and insulators", "design": {"substrate": "MoS2 R3m", "film": "AgAlO2", "fit": 1}, "method": "One abrupt interface between two stoichiometric slabs in vacuum, at 0 K, with the film strained to the substrate. Indices are on the axes of each space group's standard setting. Each crystal was relaxed beforehand in r²SCAN+rVV10 in VASP. The learned potential PET-MAD ranked its faces and endings, and with D3 chose the arrangement, and but for magnetic metals and some other magnets set the film's thinning and inner displacements and each slab's far face, which DFT holds as they are. r²SCAN+rVV10 in our DFT code (PAW, 480 eV, dipole correction) relaxed up to 6 Å on each side of the interface, and the same atoms of each slab alone, for up to three pairs of endings. The values are those of the pair with the highest work of separation less the cost of its two cuts, which is the potential's less what the bare slabs gain in DFT. Band edges are those of the unstrained bulk crystals in HSE06, plus any spin–orbit shift from r²SCAN in VASP, lined up by the atoms' potentials in each slab's middle, and followed to the interface along any field there.", "check_against_measurements": {"summary": "The valence offsets were compared with published measurements on 103 pairs, whatever face was measured, and the conduction offsets on 40, many of them derived from measured gaps. They were 0.91 and 0.93 eV off (root mean square). Half of the valence offsets were within 0.38 eV, but 19 missed by over 1 eV, and the worst by 3.9 eV. Sorted afterwards, those with a face that is said to be made neutral by a partly filled plane, or with a warning of a field, did no better than predicting no change, and those with a gap of over 6 eV were about 1.2 eV off. The work and the dipole are unchecked. About a fifth of the library was added after this comparison: most of its magnets, ordered alloys and semimetals, every crystal of over 24 atoms, and those with Pr, Nd or a noble gas.", "properties": {"valence offset": {"bar": "missed, with a mean error in a change of 0.92 eV, against a bar of 0.35 and 1.76 for predicting no change", "least_change_taken_as_resolved": "0.95 eV"}, "conduction offset": {"bar": "missed, with a mean error in a change of 0.70 eV, against a bar of 0.35 and 1.42 for predicting no change", "least_change_taken_as_resolved": "0.95 eV"}}}, "known_limit": "Our DFT code often warns that a k-mesh, which is shifted off Γ, lacks the crystal's symmetry. For 107 bulk crystals with that warning, the HSE06 gaps were within 0.1 eV of VASP's. Its effect on the slabs is untested.", "warnings": ["Nothing tests how far the two crystals would react in time, or whether this interface could be grown. Other faces, endings or oxygen contents can give very different values."], "substrate": {"formula": "MoS2", "space_group": "R3m", "lattice_lengths_A": [3.178, 3.178, 18.608], "face": "(0001)", "cells_in_the_ending": 1, "outer_planes_before_relaxing": "S, Mo at 1.6 Å", "on_the_relaxed_bare_face": "each element's outermost atom lies at a depth of 0.0 Å for S and 1.6 Å for Mo", "hse06_gap_eV": 1.41, "r2scan_rvv10_gap_without_spin_orbit_coupling_eV": 1.02, "spin_orbit_coupling_included": true, "bare_ionisation_energy_eV": 5.74, "bare_electron_affinity_eV": 4.33}, "film": {"formula": "AgAlO2", "space_group": "P6_3/mmc", "lattice_lengths_A": [2.869, 2.869, 12.224], "face": "(10-10)", "cells_in_the_ending": 1, "outer_planes_before_relaxing": "AgO₂, Al₂ at 0.8 Å, AgO₂ at 1.7 Å, AgO₂ at 2.5 Å", "on_the_relaxed_bare_face": "each element's outermost atom lies at a depth of 0.0 Å for Ag, 0.2 Å for O and 1.0 Å for Al", "note": "The lattice lengths are the unstrained crystal's, and the bare levels the strained film's.", "hse06_gap_eV": 2.88, "r2scan_rvv10_gap_without_spin_orbit_coupling_eV": 1.92, "spin_orbit_coupling_included": true, "bare_ionisation_energy_eV": 6.48, "bare_electron_affinity_eV": 3.6}, "fit": "2 cells of AgAlO₂(10-10) on 8 of MoS₂(0001), with [1-210] along [10-10], in 70.0 Å² and 224 atoms; the film is strained by +4.0% and −4.1% in the plane and +0.6% along its normal", "values": {"valence_offset_eV": -0.76, "conduction_offset_eV": 0.71, "work_of_separation_J_per_m2": 0.43, "shortest_distance_across_A": 2.95, "interface_dipole_eV": -0.02, "alignment": "straddling (type I), with the lower conduction edge in MoS₂ and the higher valence edge in MoS₂"}, "standard_errors": {}, "definitions": {"valence_offset_eV": "The film's valence edge less the substrate's.", "conduction_offset_eV": "The film's conduction edge less the substrate's.", "work_of_separation_J_per_m2": "The energy to part the interface into two relaxed slabs, with the film still strained.", "shortest_distance_across_A": "The shortest distance between an atom of the substrate and one of the film.", "interface_dipole_eV": "How far joining raises the film's levels against the substrate's, from where a common vacuum level puts them."}, "search": ["the learned potential PET-MAD, with D3's dispersion, relaxed 32 placings, and has a work of separation of 0.48 J/m² for this one", "MoS₂ ends, before relaxing and in one cell of its face, in S, Mo at 1.6 Å", "AgAlO₂ ends, before relaxing and in one cell of its face, in AgO₂, Al₂ at 0.8 Å, AgO₂ at 1.7 Å, AgO₂ at 2.5 Å"], "other_endings": [], "bonding": "shortest distance across 2.95 Å (Ag–S, the film's atom first); contacts within 1.17 times their covalent radii and 0.7 Å of both atoms' shortest: none", "structure": {"cell_A": [[0.0, 5.504, 0.0], [-12.71, 0.0, 0.0], [0.0, 0.0, 57.6]], "symbols": "S Mo S S Mo S S Mo S S Mo S S Mo S S Mo S S Mo S S Mo S S Mo S S Mo S S Mo S S Mo S S Mo S S Mo S S Mo S S Mo S S Mo S S Mo S S Mo S S Mo S S Mo S S Mo S S Mo S S Mo S S Mo S S Mo S S Mo S S Mo S S Mo S S Mo S S Mo S S Mo S Ag O O Al Al Ag O O Ag O O Al Al Ag O O Ag O O Al Al Ag O O Ag O O Al Al Ag O O Ag O O Al Al Ag O O Ag O O Al Al Ag O O Ag O O Al Al Ag O O Ag O O Al Al Ag O O Ag O O Al Al Ag O O Ag O O Al Al Ag O O Ag O O Al Al Ag O O Ag O O Al Al Ag O O Ag O O Al Al Ag O O Ag O O Al Al Ag O O Ag O O Al Al Ag O O Ag O O Al Al Ag O O", "substrate_atoms": 96, "positions_from_the_learned_potential_A": [[-7.95, 0.93, 7.09], [-7.95, 2.76, 8.64], [-7.95, 0.93, 10.19], [-9.53, 0.0, 13.23], [-9.53, 1.83, 14.78], [-9.53, 0.0, 16.34], [-9.53, 1.83, 19.43], [-7.94, 0.92, 20.99], [-9.53, 1.83, 22.54], [-7.96, 0.88, 25.52], [-7.95, 2.72, 27.06], [-7.93, 0.89, 28.61], [-9.53, 3.68, 7.09], [-9.54, 0.01, 8.64], [-9.53, 3.68, 10.19], [-11.12, 2.75, 13.23], [-11.12, 4.59, 14.78], [-11.12, 2.75, 16.34], [-11.12, 4.59, 19.43], [-9.53, 3.67, 20.99], [-11.12, 4.59, 22.54], [-9.56, 3.63, 25.53], [-9.55, 5.47, 27.09], [-9.51, 3.64, 28.63], [-4.77, 0.93, 7.09], [-4.77, 2.76, 8.64], [-4.77, 0.93, 10.19], [-6.36, 0.0, 13.23], [-6.36, 1.83, 14.78], [-6.36, 0.0, 16.34], [-6.36, 1.83, 19.43], [-4.77, 0.92, 20.99], [-6.36, 1.83, 22.54], [-4.74, 0.88, 25.53], [-4.75, 2.72, 27.09], [-4.79, 0.89, 28.63], [-6.36, 3.68, 7.09], [-6.36, 0.01, 8.64], [-6.36, 3.68, 10.19], [-7.94, 2.75, 13.23], [-7.94, 4.59, 14.78], [-7.94, 2.75, 16.34], [-7.94, 4.59, 19.43], [-6.36, 3.67, 20.99], [-7.94, 4.59, 22.54], [-6.34, 3.63, 25.52], [-6.35, 5.47, 27.06], [-6.37, 3.64, 28.61], [-1.59, 0.93, 7.09], [-1.59, 2.76, 8.64], [-1.59, 0.93, 10.19], [-3.18, 0.0, 13.23], [-3.18, 1.83, 14.78], [-3.18, 0.0, 16.34], [-3.18, 1.83, 19.43], [-1.59, 0.92, 20.99], [-3.18, 1.83, 22.54], [-1.57, 0.9, 25.6], [-1.59, 2.72, 27.16], [-1.6, 0.89, 28.72], [-3.18, 3.68, 7.09], [-3.18, 0.01, 8.64], [-3.18, 3.68, 10.19], [-4.77, 2.75, 13.23], [-4.77, 4.59, 14.78], [-4.77, 2.75, 16.34], [-4.77, 4.59, 19.43], [-3.18, 3.67, 20.99], [-4.77, 4.59, 22.54], [-3.14, 3.64, 25.57], [-3.17, 5.47, 27.13], [-3.2, 3.64, 28.69], [-11.12, 0.93, 7.09], [-11.12, 2.76, 8.64], [-11.12, 0.93, 10.19], [-0.0, 0.0, 13.23], [-0.0, 1.83, 14.78], [-12.71, 0.0, 16.34], [-0.0, 1.83, 19.43], [-11.12, 0.92, 20.99], [-12.71, 1.83, 22.54], [-11.16, 0.89, 25.57], [-11.13, 2.72, 27.13], [-11.1, 0.88, 28.69], [-0.0, 3.68, 7.09], [-0.0, 0.01, 8.64], [-0.0, 3.68, 10.19], [-1.59, 2.75, 13.23], [-1.59, 4.59, 14.78], [-1.59, 2.75, 16.34], [-1.59, 4.59, 19.43], [-0.0, 3.67, 20.99], [-1.59, 4.59, 22.54], [-0.02, 3.65, 25.6], [-0.01, 5.47, 27.16], [-12.7, 3.64, 28.72], [-0.83, 3.57, 50.51], [-2.97, 3.57, 50.35], [-11.41, 3.57, 50.35], [-3.77, 4.95, 49.52], [-10.6, 4.95, 49.52], [-7.19, 0.82, 48.86], [-4.97, 0.82, 48.87], [-9.41, 0.82, 48.87], [-0.83, 4.94, 47.94], [-3.01, 4.95, 47.83], [-11.36, 4.95, 47.83], [-4.03, 3.57, 47.06], [-10.35, 3.57, 47.06], [-7.19, 4.94, 46.3], [-5.03, 4.95, 46.26], [-9.35, 4.95, 46.26], [-0.83, 3.57, 45.42], [-3.04, 3.57, 45.4], [-11.34, 3.57, 45.4], [-4.01, 4.95, 44.57], [-10.37, 4.95, 44.57], [-7.19, 0.82, 43.75], [-5.0, 0.82, 43.74], [-9.37, 0.83, 43.74], [-0.83, 4.94, 42.9], [-3.02, 4.95, 42.91], [-11.36, 4.95, 42.91], [-4.01, 3.57, 42.07], [-10.37, 3.58, 42.07], [-7.19, 4.94, 41.25], [-5.0, 4.95, 41.24], [-9.37, 4.95, 41.24], [-0.83, 3.57, 40.4], [-3.02, 3.57, 40.41], [-11.36, 3.57, 40.41], [-4.01, 4.95, 39.57], [-10.37, 4.95, 39.57], [-7.19, 0.82, 38.75], [-5.0, 0.82, 38.74], [-9.37, 0.83, 38.74], [-0.83, 4.94, 37.9], [-3.02, 4.95, 37.91], [-11.36, 4.95, 37.91], [-4.01, 3.57, 37.07], [-10.37, 3.58, 37.07], [-7.19, 4.95, 36.23], [-4.99, 4.95, 36.24], [-9.39, 4.95, 36.25], [-0.83, 3.57, 35.33], [-2.99, 3.57, 35.39], [-11.38, 3.58, 35.38], [-3.99, 4.95, 34.59], [-10.38, 4.95, 34.59], [-7.19, 0.82, 33.71], [-5.01, 0.82, 33.82], [-9.37, 0.82, 33.82], [-0.83, 4.95, 32.74], [-3.04, 4.95, 32.78], [-11.33, 4.95, 32.78], [-4.22, 3.58, 32.13], [-10.14, 3.57, 32.14], [-7.18, 4.95, 31.15], [-5.04, 4.95, 31.31], [-9.32, 4.95, 31.32], [-0.83, 0.82, 50.51], [-2.97, 0.82, 50.35], [-11.41, 0.82, 50.35], [-3.77, 2.2, 49.52], [-10.6, 2.2, 49.52], [-7.19, 3.57, 48.86], [-4.97, 3.57, 48.87], [-9.41, 3.57, 48.87], [-0.83, 2.19, 47.94], [-3.01, 2.2, 47.83], [-11.36, 2.2, 47.83], [-4.03, 0.82, 47.06], [-10.35, 0.82, 47.06], [-7.19, 2.19, 46.3], [-5.03, 2.2, 46.26], [-9.35, 2.2, 46.26], [-0.83, 0.82, 45.42], [-3.04, 0.82, 45.4], [-11.34, 0.82, 45.4], [-4.01, 2.2, 44.57], [-10.37, 2.2, 44.57], [-7.19, 3.57, 43.75], [-5.0, 3.57, 43.74], [-9.37, 3.58, 43.74], [-0.83, 2.19, 42.9], [-3.02, 2.2, 42.91], [-11.36, 2.2, 42.91], [-4.01, 0.82, 42.07], [-10.37, 0.82, 42.07], [-7.19, 2.19, 41.25], [-5.0, 2.2, 41.24], [-9.37, 2.2, 41.24], [-0.83, 0.81, 40.4], [-3.02, 0.82, 40.41], [-11.36, 0.82, 40.41], [-4.01, 2.2, 39.57], [-10.37, 2.2, 39.57], [-7.19, 3.57, 38.75], [-5.0, 3.57, 38.74], [-9.37, 3.58, 38.74], [-0.83, 2.19, 37.9], [-3.02, 2.2, 37.91], [-11.36, 2.2, 37.91], [-4.01, 0.82, 37.07], [-10.37, 0.82, 37.07], [-7.19, 2.19, 36.23], [-4.99, 2.2, 36.25], [-9.39, 2.2, 36.25], [-0.83, 0.82, 35.33], [-2.99, 0.82, 35.38], [-11.38, 0.82, 35.38], [-3.99, 2.2, 34.59], [-10.39, 2.2, 34.59], [-7.18, 3.57, 33.71], [-5.0, 3.58, 33.82], [-9.36, 3.57, 33.82], [-0.83, 2.19, 32.74], [-3.04, 2.2, 32.78], [-11.33, 2.2, 32.78], [-4.23, 0.82, 32.14], [-10.15, 0.82, 32.13], [-7.19, 2.2, 31.15], [-5.05, 2.2, 31.32], [-9.33, 2.2, 31.31]], "relaxed_positions_A": [[-7.95, 0.93, 7.09], [-7.95, 2.76, 8.64], [-7.95, 0.93, 10.19], [-9.53, 0.0, 13.23], [-9.53, 1.83, 14.78], [-9.53, 0.0, 16.34], [-9.53, 1.83, 19.43], [-7.94, 0.92, 20.99], [-9.53, 1.83, 22.54], [-7.96, 0.88, 25.53], [-7.95, 2.72, 27.07], [-7.93, 0.89, 28.63], [-9.53, 3.68, 7.09], [-9.54, 0.01, 8.64], [-9.53, 3.68, 10.19], [-11.12, 2.75, 13.23], [-11.12, 4.59, 14.78], [-11.12, 2.75, 16.34], [-11.12, 4.59, 19.43], [-9.53, 3.67, 20.99], [-11.12, 4.59, 22.54], [-9.56, 3.64, 25.55], [-9.54, 5.47, 27.1], [-9.51, 3.64, 28.64], [-4.77, 0.93, 7.09], [-4.77, 2.76, 8.64], [-4.77, 0.93, 10.19], [-6.36, 0.0, 13.23], [-6.36, 1.83, 14.78], [-6.36, 0.0, 16.34], [-6.36, 1.83, 19.43], [-4.77, 0.92, 20.99], [-6.36, 1.83, 22.54], [-4.74, 0.88, 25.55], [-4.76, 2.72, 27.1], [-4.79, 0.89, 28.64], [-6.36, 3.68, 7.09], [-6.36, 0.01, 8.64], [-6.36, 3.68, 10.19], [-7.94, 2.75, 13.23], [-7.94, 4.59, 14.78], [-7.94, 2.75, 16.34], [-7.94, 4.59, 19.43], [-6.36, 3.67, 20.99], [-7.94, 4.59, 22.54], [-6.34, 3.63, 25.53], [-6.35, 5.47, 27.07], [-6.37, 3.64, 28.63], [-1.59, 0.93, 7.09], [-1.59, 2.76, 8.64], [-1.59, 0.93, 10.19], [-3.18, 0.0, 13.23], [-3.18, 1.83, 14.78], [-3.18, 0.0, 16.34], [-3.18, 1.83, 19.43], [-1.59, 0.92, 20.99], [-3.18, 1.83, 22.54], [-1.58, 0.89, 25.61], [-1.59, 2.72, 27.17], [-1.6, 0.88, 28.72], [-3.18, 3.68, 7.09], [-3.18, 0.01, 8.64], [-3.18, 3.68, 10.19], [-4.77, 2.75, 13.23], [-4.77, 4.59, 14.78], [-4.77, 2.75, 16.34], [-4.77, 4.59, 19.43], [-3.18, 3.67, 20.99], [-4.77, 4.59, 22.54], [-3.15, 3.64, 25.59], [-3.18, 5.47, 27.14], [-3.2, 3.63, 28.7], [-11.12, 0.93, 7.09], [-11.12, 2.76, 8.64], [-11.12, 0.93, 10.19], [0.0, 0.0, 13.23], [0.0, 1.83, 14.78], [-12.71, 0.0, 16.34], [0.0, 1.83, 19.43], [-11.12, 0.92, 20.99], [-12.71, 1.83, 22.54], [-11.15, 0.88, 25.58], [-11.12, 2.72, 27.14], [-11.1, 0.88, 28.7], [-0.0, 3.68, 7.09], [-0.0, 0.01, 8.64], [-0.0, 3.68, 10.19], [-1.59, 2.75, 13.23], [-1.59, 4.59, 14.78], [-1.59, 2.75, 16.34], [-1.59, 4.59, 19.43], [0.0, 3.67, 20.99], [-1.59, 4.59, 22.54], [-0.01, 3.64, 25.61], [-0.0, 5.47, 27.17], [-12.7, 3.63, 28.72], [-0.83, 3.57, 50.52], [-2.96, 3.58, 50.36], [-11.41, 3.58, 50.36], [-3.77, 4.95, 49.53], [-10.6, 4.95, 49.53], [-7.18, 0.82, 48.87], [-4.97, 0.82, 48.88], [-9.4, 0.83, 48.88], [-0.83, 4.95, 47.95], [-3.01, 4.95, 47.84], [-11.36, 4.95, 47.84], [-4.03, 3.58, 47.07], [-10.34, 3.58, 47.07], [-7.18, 4.95, 46.31], [-5.02, 4.95, 46.27], [-9.35, 4.95, 46.27], [-0.83, 3.57, 45.43], [-3.03, 3.58, 45.41], [-11.34, 3.58, 45.41], [-4.01, 4.95, 44.58], [-10.36, 4.96, 44.58], [-7.19, 0.82, 43.76], [-5.0, 0.82, 43.75], [-9.37, 0.83, 43.75], [-0.83, 4.95, 42.91], [-3.01, 4.95, 42.92], [-11.36, 4.95, 42.92], [-4.01, 3.58, 42.08], [-10.36, 3.58, 42.08], [-7.19, 4.95, 41.26], [-5.0, 4.95, 41.25], [-9.37, 4.96, 41.25], [-0.83, 3.57, 40.41], [-3.01, 3.58, 40.42], [-11.36, 3.58, 40.42], [-4.01, 4.95, 39.58], [-10.36, 4.96, 39.58], [-7.19, 0.82, 38.76], [-5.0, 0.82, 38.75], [-9.37, 0.83, 38.75], [-0.83, 4.95, 37.91], [-3.01, 4.95, 37.92], [-11.36, 4.95, 37.92], [-4.01, 3.58, 37.08], [-10.36, 3.58, 37.08], [-7.19, 4.95, 36.24], [-4.99, 4.95, 36.25], [-9.38, 4.96, 36.26], [-0.83, 3.57, 35.34], [-2.99, 3.58, 35.4], [-11.38, 3.58, 35.39], [-3.98, 4.95, 34.6], [-10.38, 4.96, 34.6], [-7.19, 0.82, 33.72], [-5.01, 0.82, 33.83], [-9.37, 0.83, 33.83], [-0.83, 4.95, 32.75], [-3.04, 4.95, 32.8], [-11.33, 4.95, 32.79], [-4.22, 3.58, 32.15], [-10.14, 3.58, 32.16], [-7.18, 4.95, 31.16], [-5.04, 4.96, 31.33], [-9.32, 4.96, 31.34], [-0.83, 0.82, 50.52], [-2.96, 0.82, 50.36], [-11.41, 0.83, 50.36], [-3.77, 2.2, 49.53], [-10.6, 2.2, 49.53], [-7.18, 3.57, 48.87], [-4.97, 3.58, 48.88], [-9.4, 3.58, 48.88], [-0.83, 2.2, 47.95], [-3.01, 2.2, 47.84], [-11.36, 2.2, 47.84], [-4.03, 0.82, 47.07], [-10.34, 0.83, 47.07], [-7.18, 2.2, 46.31], [-5.02, 2.2, 46.27], [-9.35, 2.2, 46.27], [-0.83, 0.82, 45.43], [-3.03, 0.82, 45.41], [-11.34, 0.83, 45.41], [-4.01, 2.2, 44.58], [-10.36, 2.2, 44.58], [-7.19, 3.57, 43.76], [-5.0, 3.58, 43.75], [-9.37, 3.58, 43.75], [-0.83, 2.19, 42.91], [-3.01, 2.2, 42.92], [-11.36, 2.2, 42.92], [-4.01, 0.82, 42.08], [-10.36, 0.83, 42.08], [-7.19, 2.2, 41.26], [-5.0, 2.2, 41.25], [-9.37, 2.21, 41.25], [-0.83, 0.82, 40.41], [-3.01, 0.83, 40.42], [-11.36, 0.83, 40.42], [-4.01, 2.2, 39.58], [-10.36, 2.2, 39.58], [-7.19, 3.57, 38.76], [-5.0, 3.58, 38.75], [-9.37, 3.58, 38.75], [-0.83, 2.19, 37.91], [-3.01, 2.2, 37.92], [-11.36, 2.2, 37.92], [-4.01, 0.82, 37.08], [-10.36, 0.83, 37.08], [-7.19, 2.2, 36.24], [-4.99, 2.2, 36.25], [-9.39, 2.2, 36.26], [-0.83, 0.82, 35.34], [-2.99, 0.82, 35.39], [-11.38, 0.83, 35.4], [-3.99, 2.2, 34.6], [-10.39, 2.2, 34.6], [-7.18, 3.58, 33.72], [-5.0, 3.58, 33.83], [-9.36, 3.58, 33.83], [-0.83, 2.2, 32.75], [-3.04, 2.2, 32.79], [-11.33, 2.2, 32.8], [-4.23, 0.83, 32.15], [-10.14, 0.83, 32.15], [-7.19, 2.2, 31.16], [-5.05, 2.21, 31.34], [-9.33, 2.2, 31.33]], "largest_force_eV_per_A": 0.033}, "notes_on_the_results": {"warnings": ["In the slab of AgAlO₂, the elements' potentials have shifted from the bulk's by amounts that differ by 0.39 eV, and their mean places its edges."]}, "run_times": ["structure search with the learned potential PET-MAD and D3 (224 atoms): 384 s on 16 vCPUs (Intel Xeon).", "r²SCAN+rVV10 potentials and edges of a bulk crystal in our DFT code, 2 runs (3 to 8 atoms): 3 to 9 s each on 16 vCPUs (AMD EPYC).", "HSE06 band edges of a bulk crystal in our DFT code, 2 runs (3 to 8 atoms): 8 to 17 s each on 16 vCPUs (AMD EPYC).", "r²SCAN+rVV10 relaxation of a slab in our DFT code, 3 runs (96 to 224 atoms): 69 to 755 s each on 16 vCPUs (Intel Xeon).", "r²SCAN+rVV10 single point of a slab in our DFT code, 3 runs (96 to 224 atoms): 106 to 819 s each on 16 vCPUs (Intel Xeon)."]}